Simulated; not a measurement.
{"formula": "K8Sb2Po", "space_group": "Immm", "property": "Bader charges", "method": {"name": "r²SCAN+rVV10, with Bader's analysis of the density", "program": "our DFT code", "known_error": "In our tests on over 100 crystals, our DFT code's and VASP's mean charges of an element differed by 0.01 e in the median, and by about 0.3 e at most, in perchlorates, where our DFT code's match a calculation with all the electrons."}, "notes": ["A Bader charge is not an oxidation state: in a salt it's usually smaller, and in an alloy it also counts how the atoms share the space.", "Our own script averages the atoms' charges, and gives any maximum of the density on a bond between two like atoms of a non-metal or metalloid to those atoms.", "The values leave out spin–orbit coupling.", "The remaining notes are on the crystal's structure and ground state.", "Rough estimates, from structures that learned potentials relaxed, put some other structures of this formula higher, and DFT didn't calculate them.", "Nearly all the compounds of Po from which the hull is built are copies of like elements' compounds, so a missing competing phase is likelier than usual.", "Without spin–orbit coupling, a narrow gap in r²SCAN+rVV10 of a compound of Sb, Te, Hg or Tl can be too wide as well as too narrow."], "values": {"mean_charges_e": {"K": 0.72, "Sb": -2.09, "Po": -1.56}, "mean_basin_volumes_Å3": {"K": 25.7, "Sb": 75.2, "Po": 76.8}}, "structure": {"cell": {"a": 5.871, "b": 8.445, "c": 17.678}, "sites": [["K", "4g", 0, 0.286, 0], ["K", "4i", 0, 0, 0.1777], ["K", "8l", 0, 0.2317, 0.3437], ["Sb", "4j", 0.5, 0, 0.3196], ["Po", "2b", 0, 0.5, 0.5]], "relaxed_in": "r²SCAN+rVV10", "starting_structure": "a guess, made by putting other elements into another crystal's structure, with its cell estimated from like compounds, by learned potentials and a fit to DFT's volumes"}, "ground_state": {"method": "r²SCAN+rVV10", "program": "our DFT code", "energy_above_hull_meV_per_atom": 0, "magnetic_order": "none"}, "run_times": {"this_property": ["Our DFT code, r²SCAN+rVV10 single point with Bader charges (11 atoms, 120 k-points): 57 s on 4 vCPUs (Intel Xeon)."]}}